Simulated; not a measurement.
{"series": "A film of wurtzite AlN (0001), 8 cation planes thick, at the polar bulk's lattice, between O-ended IrO₂(101) electrodes, polarised upwards, with one N vacancy", "what_changes": "the defect's depth, from the bottom", "about": "These values are gathered from the members' own records, and the series may have further members that aren't given here. A pair of members is compared in the methods that have both. The methods disagree on it if two put it in opposite orders, each by more than any stated margin, and it's otherwise too close to tell if one is within that margin. Signs are counted likewise. A percentage is null where the mean size is within the margin. Agreement between methods doesn't show that they're right.", "quantities": [{"quantity": "the energy to make the defect, in eV, against half of N₂", "methods_and_checks": ["Each is a shorted, periodic stack at 0 K, relaxed in r²SCAN+rVV10 in VASP from one domain, with interfaces that the learned potential PET-MAD proposed. The other methods are single points on that structure. The electrodes are strained onto the film, by amounts and in cells that can differ between members. An alloy is one ordered arrangement. A stack with an electrode of pure Fe, Co or Ni has collinear spin, and any other has no spin, even if it's magnetic. A defect can trade electrons with the electrodes, and a charged one is then a sheet of charge, which can cost more than a dilute one would. These energies have no measured values to be checked against. Faces of nearly the same energy can have very different barriers, and the search can miss a lower one. Between HfO₂, Hf₀.₅Zr₀.₅O₂ and ZrO₂ on one electrode, beyond the usual shift between those films, 30% of the barriers differed by over 0.25 eV (14% of their mean), and the worst by 2.5 eV, which can reverse the change on switching. So such a difference may come from the face that was found, and not from the film or electrode."], "members": [{"member": "in the outermost layer at the bottom face", "note": "There is one in 50 Å², and the emptied site is -0.5 Å above the bottom cation plane. It has doubts on a distorted electrode and large moves of the atoms near its defect. ", "r²SCAN+rVV10": 1.09, "PBEsol": 1.1, "LDA": 1.38, "RPBE": 0.67}, {"member": "in the outermost layer at the top face", "note": "There is one in 50 Å², and the emptied site is 17.0 Å above the bottom cation plane. It has doubts on a distorted electrode. ", "r²SCAN+rVV10": 3.84, "PBEsol": 3.19, "LDA": 3.65, "RPBE": 2.64}], "agreement": {"margin": 0.05, "all methods": {"on_each_member's_sign": {"agree": 2, "disagree": 0}, "on_each_pair's_order": {"agree": 1, "disagree": 0}}, "PBEsol against r²SCAN+rVV10": {"on_each_member's_sign": {"agree": 2, "disagree": 0}, "on_each_pair's_order": {"agree": 1, "disagree": 0}, "mean_difference": -0.32, "mean_absolute_difference_as_percent_of_the_mean_size": 13.4, "mean_absolute_difference_in_changes_between_members_as_percent_of_their_mean_size": 24.0}, "LDA against r²SCAN+rVV10": {"on_each_member's_sign": {"agree": 2, "disagree": 0}, "on_each_pair's_order": {"agree": 1, "disagree": 0}, "mean_difference": 0.05, "mean_absolute_difference_as_percent_of_the_mean_size": 9.7, "mean_absolute_difference_in_changes_between_members_as_percent_of_their_mean_size": 17.5}, "RPBE against r²SCAN+rVV10": {"on_each_member's_sign": {"agree": 2, "disagree": 0}, "on_each_pair's_order": {"agree": 1, "disagree": 0}, "mean_difference": -0.81, "mean_absolute_difference_as_percent_of_the_mean_size": 32.9, "mean_absolute_difference_in_changes_between_members_as_percent_of_their_mean_size": 28.4}}}]}